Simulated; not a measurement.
{"material": "amorphous Si₆₆Mg₃₄ oxynitride with 8% N", "family": "silicate, aluminate and oxynitride glasses", "design": {"Al": 0, "Mg": 34, "Sr": 0, "La": 0, "Y": 0, "Sc": 0, "Ta": 0, "Ti": 0, "nitrogen": 8}, "nominal_atomic_percent": {"Si": 25.42, "Mg": 13.1, "O": 56.56, "N": 4.92}, "method": "One small cell of this glass, which a learned potential quenched from the melt. r²SCAN in the DFT code relaxed the atoms without spin, in a cell whose volume the potential had set, and HSE06 was run on the result. A gap lies between a cell's highest filled and lowest empty levels at Γ, so tail and defect states count. The formation energy is from the elements' crystals and O₂ and N₂ molecules, with no correction. The quench is many orders of magnitude faster than any real melt's, and the glass has no hydrogen or pores, so a deposited film may be denser or lighter. This composition may crystallise, unmix or lose nitrogen when it is really melted.", "check_against_measurements": "None of these values has been checked against measurements.", "atoms_in_the_cell": {"Mg": 11, "N": 4, "O": 45, "Si": 20}, "shows_crystalline_order": false, "formation_energy_ev_per_atom": -2.747, "r2scan_gap_ev": 3.969, "hse06_gap_ev": 4.918, "relaxation": {"converged": true, "steps": 7, "energy_change_ev": -0.095, "largest_force_left_ev_per_angstrom": 0.02}, "structure_from_the_learned_potential": {"cubic_cell_side_angstrom": 10.168, "positions_angstrom": {"Mg": [[1.124, 2.706, 8.3], [0.756, 9.528, 8.518], [8.514, 2.831, 0.356], [0.243, 6.32, 3.498], [8.912, 9.198, 0.396], [8.443, 8.362, 3.726], [5.383, 2.259, 1.794], [9.985, 3.486, 2.789], [3.175, 1.0, 2.971], [4.571, 3.631, 7.678], [5.191, 8.256, 3.187]], "N": [[5.294, 4.045, 5.82], [4.008, 9.248, 9.098], [6.107, 6.195, 1.796], [10.023, 1.709, 3.895]], "O": [[7.091, 4.756, 3.966], [1.362, 5.923, 9.624], [7.855, 7.668, 0.192], [3.297, 6.66, 7.976], [4.4, 2.495, 3.544], [4.924, 3.873, 0.966], [6.602, 8.233, 4.503], [8.584, 6.611, 2.866], [10.113, 7.894, 4.69], [8.913, 9.71, 2.357], [1.048, 4.69, 1.87], [9.292, 3.025, 8.632], [6.687, 2.956, 8.272], [2.295, 1.014, 4.822], [6.532, 0.24, 8.42], [4.301, 5.097, 3.398], [8.053, 3.964, 6.31], [2.366, 8.591, 5.467], [2.749, 4.016, 8.382], [3.939, 0.279, 6.66], [0.301, 4.641, 4.455], [5.448, 6.99, 9.388], [6.758, 1.776, 0.416], [8.208, 1.372, 6.805], [7.005, 6.264, 6.181], [7.747, 8.833, 6.725], [2.028, 0.925, 8.427], [9.876, 1.827, 1.306], [0.797, 2.679, 6.26], [9.061, 10.04, 8.789], [1.324, 10.069, 2.473], [5.227, 8.034, 6.909], [1.192, 7.193, 1.949], [0.717, 7.989, 7.39], [2.761, 3.922, 5.175], [5.617, 8.716, 1.208], [3.143, 8.634, 1.454], [4.182, 0.783, 1.234], [0.718, 9.017, 0.195], [4.533, 1.779, 8.723], [3.37, 5.989, 1.15], [1.187, 5.254, 6.905], [8.267, 4.197, 1.76], [0.305, 0.001, 6.077], [4.185, 9.71, 3.992]], "Si": [[0.718, 1.344, 5.239], [8.165, 2.87, 7.466], [0.763, 8.536, 5.912], [1.544, 8.744, 1.507], [9.997, 0.757, 2.522], [4.255, 9.472, 0.629], [7.957, 10.148, 7.645], [6.371, 7.346, 0.522], [6.809, 4.752, 5.566], [3.271, 9.909, 5.287], [1.255, 4.203, 5.647], [6.14, 1.642, 9.116], [6.619, 7.829, 6.082], [7.54, 5.432, 2.544], [4.649, 5.194, 1.786], [1.754, 5.832, 1.046], [3.57, 0.504, 8.221], [4.473, 7.73, 8.32], [4.254, 3.84, 4.477], [2.138, 5.537, 8.226]]}}, "structure_relaxed_by_dft": {"cubic_cell_side_angstrom": 10.168, "positions_angstrom": {"Mg": [[1.134, 2.708, 8.3], [0.75, 9.541, 8.483], [8.497, 2.887, 0.359], [0.239, 6.304, 3.484], [8.962, 9.108, 0.372], [8.478, 8.378, 3.728], [5.384, 2.295, 1.778], [9.936, 3.501, 2.827], [3.2, 0.997, 2.983], [4.578, 3.621, 7.671], [5.224, 8.2, 3.175]], "N": [[5.261, 4.07, 5.808], [3.993, 9.239, 9.098], [6.072, 6.258, 1.837], [10.044, 1.69, 3.89]], "O": [[7.049, 4.809, 3.971], [1.335, 5.875, 9.634], [7.857, 7.618, 0.168], [3.288, 6.646, 7.996], [4.381, 2.531, 3.514], [4.966, 3.924, 0.984], [6.622, 8.195, 4.516], [8.586, 6.634, 2.862], [10.137, 7.892, 4.693], [8.958, 9.699, 2.315], [0.996, 4.746, 1.925], [9.281, 3.019, 8.613], [6.67, 2.943, 8.248], [2.324, 0.989, 4.826], [6.54, 0.231, 8.444], [4.262, 5.124, 3.398], [8.03, 3.931, 6.28], [2.388, 8.573, 5.472], [2.764, 4.016, 8.391], [3.959, 0.262, 6.661], [0.239, 4.651, 4.492], [5.438, 6.99, 9.394], [6.753, 1.802, 0.411], [8.19, 1.345, 6.809], [7.0, 6.246, 6.23], [7.75, 8.817, 6.735], [2.036, 0.935, 8.411], [9.859, 1.876, 1.318], [0.8, 2.666, 6.263], [9.062, 10.012, 8.792], [1.362, 10.104, 2.438], [5.225, 8.013, 6.91], [1.186, 7.231, 1.941], [0.732, 7.978, 7.4], [2.716, 3.923, 5.127], [5.655, 8.762, 1.175], [3.188, 8.619, 1.468], [4.178, 0.8, 1.222], [0.78, 9.027, 0.161], [4.53, 1.773, 8.732], [3.336, 5.962, 1.126], [1.175, 5.231, 6.925], [8.22, 4.219, 1.784], [0.359, 10.154, 6.105], [4.217, 9.683, 3.989]], "Si": [[0.738, 1.324, 5.242], [8.155, 2.851, 7.446], [0.793, 8.517, 5.926], [1.576, 8.765, 1.491], [10.009, 0.772, 2.495], [4.27, 9.482, 0.626], [7.955, 10.127, 7.658], [6.37, 7.349, 0.518], [6.788, 4.756, 5.569], [3.297, 9.883, 5.284], [1.22, 4.201, 5.653], [6.141, 1.641, 9.113], [6.631, 7.808, 6.096], [7.524, 5.471, 2.556], [4.628, 5.224, 1.798], [1.718, 5.847, 1.061], [3.573, 0.499, 8.216], [4.466, 7.715, 8.319], [4.222, 3.862, 4.469], [2.129, 5.526, 8.24]]}}, "run_times": ["a learned potential's quench at 7 K/ps in LAMMPS, 4 melts to a run, 4 runs (400 to 402 atoms): 3,462 to 3,530 s each on 4 vCPUs (AMD EPYC).", "a learned potential's quench of 6 small cells in LAMMPS (78 atoms): 191 s on 4 vCPUs (Intel Xeon).", "r²SCAN relaxation, 6 runs (78 to 83 atoms): 19 to 32 s each on 16 vCPUs (AMD EPYC).", "r²SCAN single point, 6 runs (78 to 83 atoms): 5 to 8 s each on 16 vCPUs (AMD EPYC).", "HSE06 single point, 6 runs (78 to 83 atoms): 12 to 26 s each on 16 vCPUs (AMD EPYC)."]}